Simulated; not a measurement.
{"material": "Pnma YF₃(111) on R-3m KTbS₂(10-11)", "family": "junctions of semiconductors and insulators", "design": {"substrate": "KTbS2", "film": "YF3", "fit": 1}, "method": "One abrupt interface between two stoichiometric slabs in vacuum, at 0 K, with the film strained to the substrate. Indices are on the axes of each space group's standard setting. Each crystal was relaxed beforehand in r²SCAN+rVV10 in VASP. The learned potential PET-MAD ranked its faces and endings, and with D3 chose the arrangement, and but for magnetic metals and some other magnets set the film's thinning and inner displacements and each slab's far face, which DFT holds as they are. r²SCAN+rVV10 in our DFT code (PAW, 480 eV, dipole correction) relaxed up to 6 Å on each side of the interface, and the same atoms of each slab alone, for up to three pairs of endings. The values are those of the pair with the highest work of separation less the cost of its two cuts, which is the potential's less what the bare slabs gain in DFT. Band edges are those of the unstrained bulk crystals in HSE06, plus any spin–orbit shift from r²SCAN in VASP, lined up by the atoms' potentials in each slab's middle, and followed to the interface along any field there.", "check_against_measurements": {"summary": "The valence offsets were compared with published measurements on 103 pairs, whatever face was measured, and the conduction offsets on 40, many of them derived from measured gaps. They were 0.91 and 0.93 eV off (root mean square). Half of the valence offsets were within 0.38 eV, but 19 missed by over 1 eV, and the worst by 3.9 eV. Sorted afterwards, those with a face that is said to be made neutral by a partly filled plane, or with a warning of a field, did no better than predicting no change, and those with a gap of over 6 eV were about 1.2 eV off. The work and the dipole are unchecked. About a fifth of the library was added after this comparison: most of its magnets, ordered alloys and semimetals, every crystal of over 24 atoms, and those with Pr, Nd or a noble gas.", "properties": {"valence offset": {"bar": "missed, with a mean error in a change of 0.92 eV, against a bar of 0.35 and 1.76 for predicting no change", "least_change_taken_as_resolved": "0.95 eV"}, "conduction offset": {"bar": "missed, with a mean error in a change of 0.70 eV, against a bar of 0.35 and 1.42 for predicting no change", "least_change_taken_as_resolved": "0.95 eV"}}}, "known_limit": "Where our DFT code holds a lanthanide's 4f shell in the core, it uses pslibrary's PAW files with an added f projector. That projector was set by agreement with VASP, so a repeat in VASP isn't wholly independent.", "warnings": ["The 4f electrons of Tb are held in the core, as for a trivalent atom, by pslibrary's PAW files with an added f projector that was set by agreement with VASP.", "Nothing tests how far the two crystals would react in time, or whether this interface could be grown. Other faces, endings or oxygen contents can give very different values."], "caution": "Some of these results are doubtful; see the notes after them.", "substrate": {"formula": "KTbS2", "space_group": "R-3m", "lattice_lengths_A": [4.038, 4.038, 21.829], "face": "(10-11)", "cells_in_the_ending": 2, "outer_planes_before_relaxing": "K, S₂ at 0.8 Å, Tb₂ at 1.7 Å, S₂ at 2.6 Å", "on_the_relaxed_bare_face": "each element's outermost atom lies at a depth of 0.0 Å for K, 0.9 Å for S and 1.9 Å for Tb", "hse06_gap_eV": 3.14, "r2scan_rvv10_gap_without_spin_orbit_coupling_eV": 2.6, "spin_orbit_coupling_included": true, "bare_ionisation_energy_eV": 5.08, "bare_electron_affinity_eV": 1.94}, "film": {"formula": "YF3", "space_group": "Pnma", "lattice_lengths_A": [6.37, 6.835, 4.34], "face": "(111)", "cells_in_the_ending": 1, "outer_planes_before_relaxing": "F, F₃ at 0.5 Å, YF₂ at 1.1 Å, Y at 1.4 Å (the cut goes through a plane of F₂, and leaves it partly filled, with F)", "on_the_relaxed_bare_face": "each element's outermost atom lies at a depth of 0.0 Å for F and 1.0 Å for Y", "note": "The lattice lengths are the unstrained crystal's, and the bare levels the strained film's.", "hse06_gap_eV": 10.31, "r2scan_rvv10_gap_without_spin_orbit_coupling_eV": 8.72, "spin_orbit_coupling_included": true, "bare_ionisation_energy_eV": 10.42, "bare_electron_affinity_eV": 0.1}, "fit": "1 cell of YF₃(111) on 2 of KTbS₂(10-11), with [10-1] along [01-1-1], in 59.5 Å² and 144 atoms; the film is strained by +2.1% and −2.0% in the plane and +0.0% along its normal", "values": {"valence_offset_eV": -4.9, "conduction_offset_eV": 2.27, "work_of_separation_J_per_m2": 0.97, "shortest_distance_across_A": 2.3, "interface_dipole_eV": 0.44, "alignment": "straddling (type I), with the lower conduction edge in KTbS₂ and the higher valence edge in KTbS₂"}, "standard_errors": {}, "definitions": {"valence_offset_eV": "The film's valence edge less the substrate's.", "conduction_offset_eV": "The film's conduction edge less the substrate's.", "work_of_separation_J_per_m2": "The energy to part the interface into two relaxed slabs, with the film still strained.", "shortest_distance_across_A": "The shortest distance between an atom of the substrate and one of the film.", "interface_dipole_eV": "How far joining raises the film's levels against the substrate's, from where a common vacuum level puts them."}, "search": ["the learned potential PET-MAD, with D3's dispersion, relaxed 32 placings, and has a work of separation of 1.06 J/m² for this one", "KTbS₂(10-11) is made neutral by a partly filled outer plane, and ends, before relaxing and in 2 cells of its face, in K, S₂ at 0.8 Å, Tb₂ at 1.7 Å, S₂ at 2.6 Å", "YF₃ ends, before relaxing and in one cell of its face, in F, F₃ at 0.5 Å, YF₂ at 1.1 Å, Y at 1.4 Å (the cut goes through a plane of F₂, and leaves it partly filled, with F)", "the potential has no spin, and was given Y in place of Tb"], "other_endings": [], "bonding": "shortest distance across 2.30 Å (F–Tb, the film's atom first); contacts within 1.17 times their covalent radii and 0.7 Å of both atoms' shortest: F–Tb 3.4 per nm² at 2.30–2.31 Å, F–K 6.7 per nm² at 2.46–2.74 Å, Y–S 5.0 per nm² at 2.74–3.13 Å", "structure": {"cell_A": [[-2.019, 7.369, 0.0], [-8.076, 0.0, 0.0], [0.0, 0.0, 53.76]], "symbols": "K S S Tb Tb S S K K S S Tb Tb S S K K S S Tb Tb S S K K S S Tb Tb S S K K S S Tb Tb S S K K S S Tb Tb S S K F F F F Y F F Y Y F F Y F F F F F F F F Y F F Y Y F F Y F F F F F F F F Y F F Y Y F F Y F F F F F F F F Y F F Y Y F F Y F F F F F F F F Y F F Y Y F F Y F F F F F F F F Y F F Y Y F F Y F F F F", "substrate_atoms": 48, "positions_from_the_learned_potential_A": [[-6.08, 4.33, 6.78], [-4.07, 6.45, 7.66], [-8.04, 6.51, 7.62], [-8.09, 0.41, 8.69], [-4.02, 0.49, 8.74], [-6.08, 2.28, 9.41], [-2.0, 2.21, 9.47], [-4.0, 4.54, 10.19], [-8.12, 4.56, 10.17], [-2.01, 6.87, 11.17], [-6.07, 6.87, 11.18], [-6.06, 1.23, 12.0], [-2.01, 1.21, 12.01], [-4.04, 2.85, 12.92], [-8.08, 2.85, 12.92], [-2.02, 5.16, 13.73], [-6.06, 5.16, 13.73], [-6.06, 0.09, 14.54], [-2.02, 0.09, 14.54], [-4.04, 1.75, 15.46], [-8.08, 1.75, 15.46], [-2.02, 3.4, 16.37], [-6.06, 3.4, 16.37], [-8.08, 5.71, 17.18], [-4.04, 5.71, 17.18], [-4.04, 0.65, 17.99], [-8.08, 0.65, 17.99], [-2.02, 2.3, 18.91], [-6.06, 2.3, 18.91], [-8.08, 3.96, 19.82], [-4.04, 3.96, 19.82], [-6.06, 6.26, 20.64], [-2.02, 6.26, 20.64], [-2.02, 1.2, 21.45], [-6.06, 1.2, 21.45], [-8.06, 2.84, 22.38], [-4.05, 2.86, 22.36], [-6.06, 4.51, 23.32], [-2.02, 4.48, 23.27], [-4.0, 6.77, 24.23], [-8.13, 6.75, 24.1], [-8.03, 1.71, 24.86], [-4.08, 1.75, 24.77], [-6.11, 3.37, 25.89], [-1.98, 3.28, 25.74], [-3.93, 4.83, 26.85], [-8.11, 4.88, 26.77], [-4.64, 0.25, 27.22], [-8.08, 5.6, 46.98], [-1.2, 1.8, 46.68], [-5.02, 6.54, 46.39], [-6.08, 3.92, 46.35], [-8.18, 3.5, 45.92], [-3.76, 2.66, 45.85], [-2.05, 4.8, 45.91], [-8.94, 6.81, 45.43], [-4.26, 4.74, 45.29], [-2.99, 6.92, 45.01], [-7.14, 1.69, 45.04], [-2.77, 0.91, 45.02], [-5.04, 0.44, 44.71], [-7.87, 5.12, 44.36], [-1.49, 2.74, 44.3], [-5.29, 6.18, 43.85], [-5.57, 3.66, 43.78], [-9.15, 7.11, 43.26], [-3.0, 4.74, 43.24], [-3.7, 1.99, 43.16], [-5.91, 1.62, 42.81], [-1.55, 0.75, 42.66], [-7.68, 2.99, 42.6], [-6.65, 5.08, 42.36], [-1.86, 2.91, 42.06], [-8.89, 5.0, 41.84], [-6.92, 7.28, 41.75], [-2.58, 6.39, 41.64], [-4.81, 5.96, 41.32], [-5.54, 3.29, 41.22], [-7.37, 0.91, 41.11], [-2.98, 4.34, 40.66], [-3.29, 1.85, 40.59], [-6.97, 5.29, 40.13], [-8.81, 2.91, 40.02], [-1.46, 0.23, 39.92], [-5.72, 7.16, 39.61], [-9.45, 6.28, 39.5], [-5.46, 1.18, 39.4], [-4.42, 3.26, 39.21], [-7.68, 1.1, 38.86], [-6.64, 3.19, 38.66], [-4.68, 5.45, 38.57], [-8.4, 4.57, 38.46], [-2.56, 4.13, 38.15], [-3.29, 1.46, 38.04], [-7.15, 6.45, 37.94], [-0.74, 2.51, 37.48], [-1.04, 0.02, 37.41], [-4.73, 3.45, 36.95], [-6.57, 1.08, 36.85], [-9.31, 5.77, 36.75], [-3.47, 5.33, 36.43], [-7.2, 4.45, 36.32], [-5.24, 6.71, 36.23], [-2.18, 1.43, 36.03], [-7.45, 6.64, 35.68], [-4.4, 1.36, 35.49], [-2.43, 3.62, 35.39], [-6.16, 2.74, 35.28], [-8.39, 2.3, 34.97], [-3.07, 7.0, 34.87], [-4.9, 4.62, 34.76], [-6.57, 0.68, 34.31], [-8.89, 5.55, 34.23], [-2.48, 1.62, 33.78], [-6.34, 6.61, 33.67], [-7.06, 3.92, 33.5], [-1.24, 3.51, 33.29], [-4.94, 2.64, 33.1], [-3.0, 4.9, 33.03], [-1.96, 7.01, 32.88], [-5.23, 4.82, 32.51], [-4.19, 6.89, 32.28], [-8.3, 1.83, 32.17], [-3.94, 0.9, 32.11], [-6.16, 0.55, 31.78], [-8.88, 5.1, 31.66], [-2.64, 2.79, 31.58], [-6.4, 6.21, 31.19], [-6.59, 3.67, 30.81], [-2.26, 7.14, 30.66], [-4.11, 4.72, 30.46], [-4.79, 2.03, 30.22], [-7.08, 1.58, 29.93], [-2.7, 0.82, 29.97], [-8.76, 3.02, 29.58], [-7.78, 5.16, 29.63], [-2.94, 3.05, 29.41], [-1.96, 5.07, 29.17], [-8.09, 7.21, 29.17], [-3.69, 6.47, 29.04], [-5.83, 5.88, 28.79], [-6.17, 2.39, 27.93], [-0.38, 0.67, 28.33], [-2.6, 2.03, 27.53]], "relaxed_positions_A": [[-6.08, 4.33, 6.78], [-4.07, 6.45, 7.66], [-8.04, 6.51, 7.62], [-8.09, 0.41, 8.69], [-4.02, 0.49, 8.74], [-6.08, 2.28, 9.41], [-2.0, 2.21, 9.47], [-4.0, 4.54, 10.19], [-8.12, 4.56, 10.17], [-2.01, 6.87, 11.17], [-6.07, 6.87, 11.18], [-6.06, 1.23, 12.0], [-2.01, 1.21, 12.01], [-4.04, 2.85, 12.92], [-8.08, 2.85, 12.92], [-2.02, 5.16, 13.73], [-6.06, 5.16, 13.73], [-6.06, 0.09, 14.54], [-2.02, 0.09, 14.54], [-4.04, 1.75, 15.46], [-8.08, 1.75, 15.46], [-2.02, 3.4, 16.37], [-6.06, 3.4, 16.37], [-8.08, 5.71, 17.18], [-4.04, 5.71, 17.18], [-4.04, 0.65, 17.99], [-8.08, 0.65, 17.99], [-2.02, 2.3, 18.91], [-6.06, 2.3, 18.91], [-8.08, 3.96, 19.82], [-4.04, 3.96, 19.82], [-6.06, 6.26, 20.64], [-2.02, 6.26, 20.64], [-2.02, 1.2, 21.45], [-6.06, 1.2, 21.45], [-8.06, 2.84, 22.36], [-4.05, 2.86, 22.34], [-6.06, 4.51, 23.34], [-2.02, 4.48, 23.29], [-3.99, 6.76, 24.24], [-8.13, 6.75, 24.1], [-8.02, 1.69, 24.88], [-4.08, 1.73, 24.78], [-6.11, 3.37, 25.89], [-1.98, 3.26, 25.72], [-3.92, 4.77, 26.94], [-8.12, 4.88, 26.81], [-4.69, 0.27, 27.22], [-8.09, 5.64, 46.97], [-1.2, 1.84, 46.68], [-5.03, 6.57, 46.38], [-6.09, 3.96, 46.35], [-8.18, 3.54, 45.92], [-3.77, 2.7, 45.85], [-2.06, 4.84, 45.91], [-8.95, 6.85, 45.43], [-4.27, 4.78, 45.29], [-3.0, 6.95, 45.01], [-7.14, 1.72, 45.04], [-2.78, 0.95, 45.02], [-5.05, 0.47, 44.71], [-7.88, 5.15, 44.36], [-1.5, 2.77, 44.3], [-5.29, 6.22, 43.84], [-5.58, 3.7, 43.77], [-9.16, 7.15, 43.26], [-3.0, 4.78, 43.23], [-3.71, 2.03, 43.15], [-5.91, 1.65, 42.81], [-1.56, 0.78, 42.66], [-7.69, 3.02, 42.6], [-6.66, 5.11, 42.36], [-1.87, 2.95, 42.06], [-8.9, 5.03, 41.84], [-6.93, 7.31, 41.75], [-2.59, 6.43, 41.64], [-4.81, 6.0, 41.32], [-5.55, 3.33, 41.22], [-7.38, 0.95, 41.11], [-2.99, 4.38, 40.66], [-3.3, 1.88, 40.58], [-6.98, 5.32, 40.13], [-8.82, 2.94, 40.02], [-1.47, 0.27, 39.92], [-5.72, 7.2, 39.61], [-9.45, 6.32, 39.49], [-5.47, 1.21, 39.4], [-4.43, 3.29, 39.21], [-7.68, 1.14, 38.85], [-6.65, 3.22, 38.66], [-4.68, 5.49, 38.57], [-8.41, 4.6, 38.45], [-2.57, 4.17, 38.15], [-3.3, 1.49, 38.04], [-7.16, 6.48, 37.93], [-0.75, 2.55, 37.48], [-1.05, 0.05, 37.41], [-4.73, 3.49, 36.95], [-6.57, 1.11, 36.84], [-9.32, 5.8, 36.74], [-3.48, 5.37, 36.43], [-7.21, 4.49, 36.32], [-5.24, 6.75, 36.23], [-2.19, 1.46, 36.03], [-7.46, 6.68, 35.68], [-4.4, 1.39, 35.49], [-2.44, 3.65, 35.39], [-6.16, 2.77, 35.28], [-8.4, 2.34, 34.97], [-3.07, 7.03, 34.87], [-4.91, 4.65, 34.76], [-6.58, 0.72, 34.3], [-8.9, 5.59, 34.23], [-2.49, 1.66, 33.78], [-6.35, 6.65, 33.67], [-7.06, 3.95, 33.52], [-1.24, 3.54, 33.26], [-4.94, 2.66, 33.11], [-3.0, 4.93, 33.04], [-1.95, 7.02, 32.86], [-5.23, 4.85, 32.5], [-4.19, 6.92, 32.3], [-8.31, 1.85, 32.2], [-3.93, 0.93, 32.08], [-6.16, 0.58, 31.8], [-8.87, 5.14, 31.68], [-2.64, 2.83, 31.57], [-6.4, 6.23, 31.21], [-6.59, 3.7, 30.83], [-2.27, 7.18, 30.68], [-4.11, 4.76, 30.48], [-4.78, 2.07, 30.23], [-7.07, 1.61, 29.93], [-2.69, 0.85, 30.0], [-8.77, 3.04, 29.61], [-7.77, 5.17, 29.62], [-2.95, 3.09, 29.38], [-1.95, 5.11, 29.23], [-8.09, 7.23, 29.22], [-3.68, 6.51, 29.04], [-5.82, 5.94, 28.81], [-6.18, 2.4, 27.97], [-0.35, 0.69, 28.35], [-2.59, 2.0, 27.56]], "largest_force_eV_per_A": 0.072}, "notes_on_the_results": {"warnings": ["KTbS₂'s bare levels, and so the dipole, are those of its partly filled plane, and may be far from a real surface's. So may the line-up, where the crystals hardly bond.", "YF₃'s bare levels, and so the dipole, are those of its partly filled plane, and may be far from a real surface's. So may the line-up, where the crystals hardly bond.", "The joined cell has rearranged, moving an atom of F in YF₃ by 2.9 Å, and another search could end elsewhere.", "The crystals have begun to react or mix, and the values include that. These atoms have lost at least half of their shortest bonds to their own crystal, and are bonded to the other: 2 F of YF₃ (from Y to Tb)."]}, "run_times": ["structure search with the learned potential PET-MAD and D3 (144 atoms): 650 s on 16 vCPUs (AMD EPYC).", "r²SCAN+rVV10 potentials and edges of a bulk crystal in our DFT code, 2 runs (4 to 16 atoms): 4 to 5 s each on 16 vCPUs (AMD EPYC).", "HSE06 band edges of a bulk crystal in our DFT code (4 atoms): 38 s on 16 vCPUs (Intel Xeon).", "HSE06 band edges of a bulk crystal in our DFT code (16 atoms): 9 s on 16 vCPUs (Intel Xeon).", "r²SCAN+rVV10 relaxation of a slab in our DFT code, 3 runs (48 to 144 atoms): 46 to 187 s each on 16 vCPUs (AMD EPYC, Intel Xeon).", "r²SCAN+rVV10 single point of a slab in our DFT code, 3 runs (48 to 144 atoms): 52 to 334 s each on 16 vCPUs (AMD EPYC, Intel Xeon)."]}